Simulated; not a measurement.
{"formula": "GaV2S4", "space_group": "Imm2", "property": "magnetic ground state among collinear orders", "method": {"name": "r²SCAN", "program": "dft", "known_error": "On metals of V to Ni other than oxides and halides in our tests, it told rightly whether a magnet has a net moment or is an antiferromagnet in 82 of 96, made strong magnets' net moments 14% too large on average, and gave moments to 13 of 22 that have no magnetic order. Its competing phases and elements may have used any of our builds. Put on one zero, their energies agreed within 0.13 meV per atom in nine of ten, but about one magnetic run in fifty ended in another state."}, "notes": ["The moments are spins alone, and a site's is that within a sphere whose radius is about 0.4 of its atom's shortest bond.", "A label such as S1 counts that element's sites, in the structure's order.", "Plain r²SCAN's moments in the antiferromagnetic metals that we tested were about right where the measured ones are large, but 1 to 2 μB too high where those are about 2 μB or less. Plain r²SCAN also gives moments, small or large, to many metals that have no magnetic order."], "caution": "Some of these results are doubtful; see the notes after them.", "values": {"magnetic_order": "antiferromagnetic", "kind_of_order_is_decided_in_this_method": true, "net_moment_μB_per_formula_unit": 0.0, "site_moments_μB": {"V": [0.86, -0.86, 0.59, -0.59], "S1": [0.04, -0.04], "S2": [0.04, -0.04]}, "list_of_orders": [{"order": "spins opposed in 2/3 of the V–V pairs at 3.21 Å, none at 7.22 Å and all at 7.31 Å (0.6 μB on V)", "energy_meV_per_magnetic_atom": -11.7}, {"order": "spins opposed in 2/3 of the V–V pairs at 3.21 Å, all at 7.22 Å and all at 7.31 Å", "energy_meV_per_magnetic_atom": -10.7}, {"order": "spins opposed in 2/3 of the V–V pairs at 3.21 Å, none at 7.22 Å and none at 7.31 Å (0.6 μB on V)", "energy_meV_per_magnetic_atom": -10.4}, {"order": "spins opposed in 2/3 of the V–V pairs at 3.21 Å, none at 7.22 Å and none at 7.31 Å", "energy_meV_per_magnetic_atom": -9.3}, {"order": "the ground state's order (spins opposed in 1/3 of the V–V pairs at 3.21 Å, all at 7.22 Å and none at 7.31 Å)", "energy_meV_per_magnetic_atom": -8.5}, {"order": "parallel spins (0.3 μB on V)", "energy_meV_per_magnetic_atom": 0}]}, "structure": {"cell": {"a": 3.221, "b": 14.746, "c": 5.581}, "sites": [["Ga", "2a", 0, 0, 0], ["V", "4d", 0, 0.2506, 0.0258], ["S", "4d", 0, 0.1507, 0.6936], ["S", "4d", 0, 0.3488, 0.6925]], "relaxed_in": "r²SCAN", "starting_structure": "a guess, made by putting other elements into a structure that a learned potential had relaxed, and scaling its cell"}, "ground_state": {"method": "r²SCAN", "program": "dft", "energy_above_hull_meV_per_atom": 239}, "notes_on_the_results": {"notes": ["By their coarse meshes of k-points, the list's energies can be several meV off.", "Spins are opposed in 1/3 of the V–V pairs at 3.22 Å. The spins form (011) layers 2.6 Å apart, two up and two down.", "This is the lowest state found from 13 collinear starts. The list's distances and energies, per V, are from rougher runs with fewer k-points, on the structure relaxed from parallel spins. With the two compared states relaxed and with the full k-points, this state lies 18.4 meV per V below parallel spins. The order that is lowest in the list has no final run to set against this one, so the pattern of the opposed spins is in doubt. The list leaves out further states, from −6.9 up.", "In its magnetic order, a distortion shifts atoms by up to 0.03 Å, which is averaged out in the structure that is given. Before that averaging, half of V has 6 S (1 at 2.34, 1 at 2.36 and 4 at 2.37 Å) and half has 6 S (2 at 2.36, 3 at 2.37 and 1 at 2.38 Å).", "The ground state's bands, in r²SCAN, touch or overlap only slightly, and that functional can close a real gap."]}}